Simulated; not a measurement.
{"formula": "Sr3Si8P14", "space_group": "P2_1/c", "property": "effective masses", "method": {"name": "r²SCAN without spin–orbit coupling or phonons, as the bare bands' conductivity masses, averaged over each edge's carriers at 300 K", "program": "The DFT code and BoltzTraP2 26.3.1", "known_error": "In our tests against HSE06 with spin–orbit coupling, r²SCAN's mean masses were 8% off for the electrons of 12 semiconductors and 13% off for the holes of nine, which were mostly too light."}, "notes": ["A carrier's mass is the harmonic mean over directions.", "The distance to the next band is the least at one k-point, among the states within 0.1 eV of the edge.", "Coordinates of k are in the reciprocal axes of the conventional cell.", "The remaining notes are on the crystal's structure and ground state.", "The gap in r²SCAN is typically 20 to 30% too narrow, by our tests."], "values": {"electron_mass_mₑ": 0.98, "electron_masses_by_direction_mₑ": {"at 6° from c": 0.5, "along b": 1.6, "at 6° from the normal to the bc plane": 2.4}, "electron_density_of_states_mass_mₑ": 2.0, "effective_density_of_conduction_states_at_300_K_per_cm3": 6.9e+19, "conduction_bottom_at": "near k = (0.1, 0, −0.43)", "distance_to_the_next_conduction_band_eV": 0.0, "hole_mass_mₑ": 0.55, "hole_masses_by_direction_mₑ": {"along c": 0.37, "along b": 0.39, "normal to the bc plane": 5.3}, "hole_density_of_states_mass_mₑ": 0.77, "effective_density_of_valence_states_at_300_K_per_cm3": 1.7e+19, "valence_top_at": "Γ", "distance_to_the_next_valence_band_eV": 0.2}, "structure": {"cell": {"a": 12.402, "b": 13.74, "c": 6.352, "beta": 90.67}, "sites": [["Sr", "2a", 0, 0, 0], ["Sr", "4e", 0.3298, 0.157, 0.8222], ["Si", "4e", 0.0777, 0.1862, 0.4632], ["Si", "4e", 0.1144, 0.6861, 0.0368], ["Si", "4e", 0.3497, 0.6892, 0.3793], ["Si", "4e", 0.3492, 0.5485, 0.8837], ["P", "4e", 0.1386, 0.0528, 0.6272], ["P", "4e", 0.1412, 0.1843, 0.1359], ["P", "4e", 0.1675, 0.5489, 0.8717], ["P", "4e", 0.1698, 0.6758, 0.3782], ["P", "4e", 0.4104, 0.1007, 0.2972], ["P", "4e", 0.4176, 0.5573, 0.2196], ["P", "4e", 0.4206, 0.6799, 0.7116]], "relaxed_in": "r²SCAN", "starting_structure": "a guess, made by putting other elements into another crystal's structure, and relaxing or resizing it with learned potentials"}, "ground_state": {"method": "r²SCAN", "program": "dft", "energy_above_hull_meV_per_atom": 0, "magnetic_order": "none"}, "run_times": {"this_property": ["r²SCAN single point with band energies, 7 runs (50 atoms, 8 k-points): from 8 s (bands at 1 k-point) to 1.9 min (bands at 320 k-points) on 16 vCPUs (AMD EPYC), summing to 7.7 min.", "BoltzTraP2, band interpolation and Boltzmann transport (50 atoms, 12 bands, 624 irreducible k-points): 14 s on 4 vCPUs (AMD EPYC).", "Together these used 2.1 vCPU-hours."]}}